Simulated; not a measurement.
{"series": "Diffusion of P along the Σ9 (114)[1-10] symmetric tilt boundary of metals", "what_changes": "the host", "about": "These values are gathered from the members' own records, and the series may have further members that aren't given here. A pair of members is compared in the methods that have both. The methods disagree on it if two put it in opposite orders, each by more than any stated margin, and it's otherwise too close to tell if one is within that margin. Signs are counted likewise. A percentage is null where the mean size is within the margin. Agreement between methods doesn't show that they're right.", "quantities": [{"quantity": "activation energy in the easiest direction, in eV", "methods_and_checks": ["r²SCAN forms and saddles in the DFT code, from a learned potential's search, with the other methods as single points on those structures, scaled to their own lattices. They're at 0 K, with one defect in a small periodic cell. Each activation energy counts from the lowest state in its own cell, so a boundary that binds the mover can have a higher one than the crystal and still carry more. H, B, C, N and O were made to travel only as interstitials. This sort missed its lab check, of activation energies in metals. Differences between guests in one metal were off by 0.41 eV, or 148% of their measured size. Differences between metals' self-diffusion were off by 0.50 eV, or 54% of their measured size. Most guests' measurements are of the triple product, which includes segregation, and were compared with the route's top over the guest in the perfect crystal. The median of three of our higher-energy boundaries stood for a polycrystal. Each was taken in its easiest direction, though a real polycrystal needs the harder ones too."], "members": [{"member": "Cu (fcc)", "r²SCAN": 1.21, "PBEsol": 1.34, "RPBE": 1.04}, {"member": "Mo (bcc)", "r²SCAN": 1.57, "PBEsol": 1.59, "RPBE": 1.4}, {"member": "Rh (fcc)", "r²SCAN": 1.11, "PBEsol": 1.32, "RPBE": 1.0}, {"member": "W (bcc)", "r²SCAN": 1.61, "PBEsol": 1.6, "RPBE": 1.54}, {"member": "Ir (fcc)", "r²SCAN": 1.08, "PBEsol": 1.1, "RPBE": 0.98}], "agreement": {"margin": 0.05, "all methods": {"on_each_member's_sign": {"agree": 5, "disagree": 0}, "on_each_pair's_order": {"agree": 7, "disagree": 0, "too_close_to_tell": 3}}, "PBEsol against r²SCAN": {"on_each_member's_sign": {"agree": 5, "disagree": 0}, "on_each_pair's_order": {"agree": 7, "disagree": 0, "too_close_to_tell": 3}, "mean_difference": 0.074, "mean_absolute_difference_as_percent_of_the_mean_size": 5.9, "mean_absolute_difference_in_changes_between_members_as_percent_of_their_mean_size": 36.2}, "RPBE against r²SCAN": {"on_each_member's_sign": {"agree": 5, "disagree": 0}, "on_each_pair's_order": {"agree": 7, "disagree": 0, "too_close_to_tell": 3}, "mean_difference": -0.124, "mean_absolute_difference_as_percent_of_the_mean_size": 9.4, "mean_absolute_difference_in_changes_between_members_as_percent_of_their_mean_size": 17.8}}}, {"quantity": "segregation energy of the lowest state, in eV (negative where it's bound)", "methods_and_checks": ["r²SCAN forms and saddles in the DFT code, from a learned potential's search, with the other methods as single points on those structures, scaled to their own lattices. They're at 0 K, with one defect in a small periodic cell. Each activation energy counts from the lowest state in its own cell, so a boundary that binds the mover can have a higher one than the crystal and still carry more. H, B, C, N and O were made to travel only as interstitials. This sort missed its lab check, of activation energies in metals. Differences between guests in one metal were off by 0.41 eV, or 148% of their measured size. Differences between metals' self-diffusion were off by 0.50 eV, or 54% of their measured size. Most guests' measurements are of the triple product, which includes segregation, and were compared with the route's top over the guest in the perfect crystal. The median of three of our higher-energy boundaries stood for a polycrystal. Each was taken in its easiest direction, though a real polycrystal needs the harder ones too."], "members": [{"member": "Cu (fcc)", "r²SCAN": -0.38, "PBEsol": -0.37, "RPBE": -0.32}, {"member": "Mo (bcc)", "r²SCAN": -2.12, "PBEsol": -1.97, "RPBE": -1.92}, {"member": "Rh (fcc)", "r²SCAN": -0.96, "PBEsol": -0.79, "RPBE": -0.89}, {"member": "W (bcc)", "r²SCAN": -3.01, "PBEsol": -2.65, "RPBE": -2.75}, {"member": "Ir (fcc)", "r²SCAN": -2.23, "PBEsol": -2.13, "RPBE": -2.04}], "agreement": {"margin": 0.05, "all methods": {"on_each_member's_sign": {"agree": 5, "disagree": 0}, "on_each_pair's_order": {"agree": 10, "disagree": 0}}, "PBEsol against r²SCAN": {"on_each_member's_sign": {"agree": 5, "disagree": 0}, "on_each_pair's_order": {"agree": 10, "disagree": 0}, "mean_difference": 0.158, "mean_absolute_difference_as_percent_of_the_mean_size": 9.1, "mean_absolute_difference_in_changes_between_members_as_percent_of_their_mean_size": 11.8}, "RPBE against r²SCAN": {"on_each_member's_sign": {"agree": 5, "disagree": 0}, "on_each_pair's_order": {"agree": 10, "disagree": 0}, "mean_difference": 0.156, "mean_absolute_difference_as_percent_of_the_mean_size": 9.0, "mean_absolute_difference_in_changes_between_members_as_percent_of_their_mean_size": 8.1}}}, {"quantity": "activation energy in the easiest direction less the perfect crystal's, in eV", "methods_and_checks": ["r²SCAN forms and saddles in the DFT code, from a learned potential's search, with the other methods as single points on those structures, scaled to their own lattices. They're at 0 K, with one defect in a small periodic cell. Each activation energy counts from the lowest state in its own cell, so a boundary that binds the mover can have a higher one than the crystal and still carry more. H, B, C, N and O were made to travel only as interstitials. This sort missed its lab check, of activation energies in metals. Differences between guests in one metal were off by 0.41 eV, or 148% of their measured size. Differences between metals' self-diffusion were off by 0.50 eV, or 54% of their measured size. Most guests' measurements are of the triple product, which includes segregation, and were compared with the route's top over the guest in the perfect crystal. The median of three of our higher-energy boundaries stood for a polycrystal. Each was taken in its easiest direction, though a real polycrystal needs the harder ones too."], "members": [{"member": "Cu (fcc)", "r²SCAN": -0.29, "PBEsol": -0.3, "RPBE": -0.25}, {"member": "Mo (bcc)", "r²SCAN": -2.47, "PBEsol": -2.31, "RPBE": -2.22}, {"member": "Rh (fcc)", "r²SCAN": -0.97, "PBEsol": -1.19, "RPBE": -0.89}, {"member": "W (bcc)", "r²SCAN": -3.29, "PBEsol": -3.24, "RPBE": -3.03}, {"member": "Ir (fcc)", "r²SCAN": -1.05, "PBEsol": -1.49, "RPBE": -1.08}], "agreement": {"margin": 0.05, "all methods": {"on_each_member's_sign": {"agree": 5, "disagree": 0}, "on_each_pair's_order": {"agree": 10, "disagree": 0}}, "PBEsol against r²SCAN": {"on_each_member's_sign": {"agree": 5, "disagree": 0}, "on_each_pair's_order": {"agree": 10, "disagree": 0}, "mean_difference": -0.092, "mean_absolute_difference_as_percent_of_the_mean_size": 10.9, "mean_absolute_difference_in_changes_between_members_as_percent_of_their_mean_size": 19.6}, "RPBE against r²SCAN": {"on_each_member's_sign": {"agree": 5, "disagree": 0}, "on_each_pair's_order": {"agree": 10, "disagree": 0}, "mean_difference": 0.12, "mean_absolute_difference_as_percent_of_the_mean_size": 8.2, "mean_absolute_difference_in_changes_between_members_as_percent_of_their_mean_size": 10.5}}}, {"quantity": "activation energy of that mover's dilute flux in the easiest direction less the perfect crystal's, in eV (with the segregation energy counted)", "methods_and_checks": ["r²SCAN forms and saddles in the DFT code, from a learned potential's search, with the other methods as single points on those structures, scaled to their own lattices. They're at 0 K, with one defect in a small periodic cell. Each activation energy counts from the lowest state in its own cell, so a boundary that binds the mover can have a higher one than the crystal and still carry more. H, B, C, N and O were made to travel only as interstitials. This sort missed its lab check, of activation energies in metals. Differences between guests in one metal were off by 0.41 eV, or 148% of their measured size. Differences between metals' self-diffusion were off by 0.50 eV, or 54% of their measured size. Most guests' measurements are of the triple product, which includes segregation, and were compared with the route's top over the guest in the perfect crystal. The median of three of our higher-energy boundaries stood for a polycrystal. Each was taken in its easiest direction, though a real polycrystal needs the harder ones too."], "members": [{"member": "Cu (fcc)", "r²SCAN": -0.67, "PBEsol": -0.67, "RPBE": -0.57}, {"member": "Mo (bcc)", "r²SCAN": -4.59, "PBEsol": -4.28, "RPBE": -4.14}, {"member": "Rh (fcc)", "r²SCAN": -1.93, "PBEsol": -1.99, "RPBE": -1.79}, {"member": "W (bcc)", "r²SCAN": -6.3, "PBEsol": -5.89, "RPBE": -5.77}, {"member": "Ir (fcc)", "r²SCAN": -3.28, "PBEsol": -3.62, "RPBE": -3.12}], "agreement": {"margin": 0.05, "all methods": {"on_each_member's_sign": {"agree": 5, "disagree": 0}, "on_each_pair's_order": {"agree": 10, "disagree": 0}}, "PBEsol against r²SCAN": {"on_each_member's_sign": {"agree": 5, "disagree": 0}, "on_each_pair's_order": {"agree": 10, "disagree": 0}, "mean_difference": 0.064, "mean_absolute_difference_as_percent_of_the_mean_size": 6.7, "mean_absolute_difference_in_changes_between_members_as_percent_of_their_mean_size": 13.4}, "RPBE against r²SCAN": {"on_each_member's_sign": {"agree": 5, "disagree": 0}, "on_each_pair's_order": {"agree": 10, "disagree": 0}, "mean_difference": 0.276, "mean_absolute_difference_as_percent_of_the_mean_size": 8.2, "mean_absolute_difference_in_changes_between_members_as_percent_of_their_mean_size": 8.4}}}]}